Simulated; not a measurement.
{"series": "Single impacts of Ar at 25 eV on bare faces of the class: metal, along the normal, aimed at a point 0.1 Å from the highest atom of the first element in the host's formula", "what_changes": "the material or face, and with it the cell", "about": "These values are gathered from the members' own records, and the series may have further members that aren't given here. A pair of members is compared in the methods that have both. The methods disagree on it if two put it in opposite orders, each by more than any stated margin, and it's otherwise too close to tell if one is within that margin. Signs are counted likewise. A percentage is null where the mean size is within the margin. Agreement between methods doesn't show that they're right.", "quantities": [{"quantity": "the share of its energy that the projectile takes away, in %", "methods_and_checks": ["Each value is from one trajectory of a neutral atom into a slab at rest, by Born–Oppenheimer dynamics in VASP in the functional that is named. In r²SCAN this method passed our check against measured scattering and trapping of noble gases on Pt and W, which doesn't test damage or sputtering. The periodic cells are small, which can change what leaves and the damage. Such cells were tested against much larger ones with Ar, on a learned potential. Where either cell lost an atom off its top, both lost as many in about 70%. The counts of broken bonds differed by 28% of their mean. Bonds are judged by distance."], "members": [{"member": "bare Al(100)", "note": "In r²SCAN: The Ar is reflected, and keeps 1.47 eV (5.9% of its energy). Nothing else leaves within 346 fs. Once relaxed, atoms of the slab that have moved by over 1 Å: 3 Al (the deepest began 2.1 Å beneath the host's top), of which 1 took a like atom's place. The furthest move is 3.03 Å. Bonds between its remaining atoms that are broken: 11 Al–Al. New ones: 7 Al–Al (2.77 to 2.87 Å).", "r²SCAN": 5.9}, {"member": "bare Al(111)", "note": "In r²SCAN: The Ar is reflected, and keeps 1.33 eV (5.3% of its energy). Nothing else leaves within 357 fs. Once relaxed, atoms of the slab that have moved by over 1 Å: 5 Al (the deepest began 2.5 Å beneath the host's top). The furthest move is 2.88 Å. Bonds between its remaining atoms that are broken: 19 Al–Al. New ones: 5 Al–Al (2.57 to 2.89 Å).", "r²SCAN": 5.3}, {"member": "bare Cu(100)", "note": "In r²SCAN: The Ar is reflected, and keeps 3.02 eV (12.1% of its energy). Nothing else leaves within 537 fs. Once relaxed, atoms of the slab that have moved by over 1 Å: 2 Cu (the deepest began 1.8 Å beneath the host's top), of which 2 took a like atom's place. The furthest move is 2.54 Å. Bonds between its remaining atoms that are broken: 10 Cu–Cu. New ones: 10 Cu–Cu (2.50 to 2.55 Å). That is only a rearrangement, within 0.2 eV of the untouched slab's energy.", "r²SCAN": 12.1}, {"member": "bare Cu(110)", "note": "In r²SCAN: The Ar is reflected, and keeps 2.65 eV (10.6% of its energy). Nothing else leaves within 185 fs. The impact reaches the slab's back, so the slab wasn't relaxed. Its own record lists a doubt.", "r²SCAN": 10.6}, {"member": "bare Cu(111)", "note": "In r²SCAN: The Ar is reflected, and keeps 3.28 eV (13.1% of its energy). Nothing else leaves within 538 fs. No bond is left broken or new. Its own record lists a doubt.", "r²SCAN": 13.1}, {"member": "bare Mo(110)", "note": "In r²SCAN: The Ar is reflected, and keeps 6.56 eV (26.2% of its energy). Nothing else leaves within 367 fs. No bond is left broken or new.", "r²SCAN": 26.2}, {"member": "bare Ru(0001)", "note": "In r²SCAN: The Ar is reflected, and keeps 7.12 eV (28.5% of its energy). Nothing else leaves within 584 fs. No bond is left broken or new.", "r²SCAN": 28.5}, {"member": "bare W(110)", "note": "In r²SCAN: The Ar is reflected, and keeps 12.67 eV (50.7% of its energy). Nothing else leaves within 320 fs. No bond is left broken or new.", "r²SCAN": 50.7}]}, {"quantity": "the projectile's greatest depth beneath the host's highest atom, in Å", "methods_and_checks": ["Each value is from one trajectory of a neutral atom into a slab at rest, by Born–Oppenheimer dynamics in VASP in the functional that is named. In r²SCAN this method passed our check against measured scattering and trapping of noble gases on Pt and W, which doesn't test damage or sputtering."], "members": [{"member": "bare Al(100)", "r²SCAN": -0.41}, {"member": "bare Al(111)", "r²SCAN": -0.72}, {"member": "bare Cu(100)", "r²SCAN": -1.22}, {"member": "bare Cu(110)", "note": "Its own record lists a doubt.", "r²SCAN": -1.21}, {"member": "bare Cu(111)", "note": "Its own record lists a doubt.", "r²SCAN": -1.22}, {"member": "bare Mo(110)", "r²SCAN": -1.4}, {"member": "bare Ru(0001)", "r²SCAN": -1.37}, {"member": "bare W(110)", "r²SCAN": -1.45}]}, {"quantity": "the greatest kinetic energy of any of the slab's atoms, in eV", "methods_and_checks": ["Each value is from one trajectory of a neutral atom into a slab at rest, by Born–Oppenheimer dynamics in VASP in the functional that is named. In r²SCAN this method passed our check against measured scattering and trapping of noble gases on Pt and W, which doesn't test damage or sputtering."], "members": [{"member": "bare Al(100)", "r²SCAN": 18.41}, {"member": "bare Al(111)", "r²SCAN": 17.8}, {"member": "bare Cu(100)", "r²SCAN": 18.98}, {"member": "bare Cu(110)", "note": "Its own record lists a doubt.", "r²SCAN": 19.26}, {"member": "bare Cu(111)", "note": "Its own record lists a doubt.", "r²SCAN": 18.47}, {"member": "bare Mo(110)", "r²SCAN": 15.97}, {"member": "bare Ru(0001)", "r²SCAN": 14.89}, {"member": "bare W(110)", "r²SCAN": 11.2}]}, {"quantity": "the potential energy at the step with the greatest force on the projectile, in eV", "methods_and_checks": ["Single points in VASP on structures from one r²SCAN trajectory for each member, counted from the slab at rest and the projectile far away. All the methods share those structures, and what an impact leaves is partly chance, so their agreement doesn't make a jump between members a trend. No such energy has been checked against a measurement."], "members": [{"member": "bare Al(100)", "r²SCAN": 11.01, "r²SCAN+rVV10": 10.87, "PBEsol": 10.72, "RPBE": 11.61}, {"member": "bare Al(111)", "r²SCAN": 11.48, "r²SCAN+rVV10": 11.35, "PBEsol": 11.03, "RPBE": 11.99}, {"member": "bare Cu(100)", "r²SCAN": 16.02, "r²SCAN+rVV10": 15.84, "PBEsol": 15.43, "RPBE": 16.94}, {"member": "bare Cu(110)", "note": "Its own record lists a doubt.", "r²SCAN": 15.76, "r²SCAN+rVV10": 15.59, "PBEsol": 15.18, "RPBE": 16.63}, {"member": "bare Cu(111)", "note": "Its own record lists a doubt.", "r²SCAN": 16.06, "r²SCAN+rVV10": 15.86, "PBEsol": 15.45, "RPBE": 16.99}, {"member": "bare Mo(110)", "r²SCAN": 18.76, "r²SCAN+rVV10": 18.57, "PBEsol": 17.81, "RPBE": 19.25}, {"member": "bare Ru(0001)", "r²SCAN": 18.84, "r²SCAN+rVV10": 18.62, "PBEsol": 18.06, "RPBE": 19.59}, {"member": "bare W(110)", "r²SCAN": 21.42, "r²SCAN+rVV10": 21.21, "PBEsol": 20.51, "RPBE": 22.09}], "agreement": {"margin": 0.2, "all methods": {"on_each_member's_sign": {"agree": 8, "disagree": 0}, "on_each_pair's_order": {"agree": 26, "disagree": 0, "too_close_to_tell": 2}}, "r²SCAN+rVV10 against r²SCAN": {"on_each_member's_sign": {"agree": 8, "disagree": 0}, "on_each_pair's_order": {"agree": 26, "disagree": 0, "too_close_to_tell": 2}, "mean_difference": -0.18, "mean_absolute_difference_as_percent_of_the_mean_size": 1.1, "mean_absolute_difference_in_changes_between_members_as_percent_of_their_mean_size": 0.9}, "PBEsol against r²SCAN": {"on_each_member's_sign": {"agree": 8, "disagree": 0}, "on_each_pair's_order": {"agree": 26, "disagree": 0, "too_close_to_tell": 2}, "mean_difference": -0.645, "mean_absolute_difference_as_percent_of_the_mean_size": 4.0, "mean_absolute_difference_in_changes_between_members_as_percent_of_their_mean_size": 6.4}, "RPBE against r²SCAN": {"on_each_member's_sign": {"agree": 8, "disagree": 0}, "on_each_pair's_order": {"agree": 26, "disagree": 0, "too_close_to_tell": 2}, "mean_difference": 0.717, "mean_absolute_difference_as_percent_of_the_mean_size": 4.4, "mean_absolute_difference_in_changes_between_members_as_percent_of_their_mean_size": 5.1}}}, {"quantity": "the lasting energy of the relaxed slab and of all that left it, in eV", "methods_and_checks": ["Single points in VASP on structures from one r²SCAN trajectory for each member, counted from the slab at rest and the projectile far away. All the methods share those structures, and what an impact leaves is partly chance, so their agreement doesn't make a jump between members a trend. No such energy has been checked against a measurement. The periodic cells are small, which can change what leaves and the damage. Such cells were tested against much larger ones with Ar, on a learned potential. Where either cell lost an atom off its top, both lost as many in about 70%. The counts of broken bonds differed by 28% of their mean. Bonds are judged by distance."], "members": [{"member": "bare Al(100)", "note": "One k-point couples the damage to its periodic images, so each method's value includes +0.18 eV, by which a shifted 2×2 mesh changes r²SCAN's on the same structures.", "r²SCAN": 1.04, "r²SCAN+rVV10": 1.06, "PBEsol": 1.19, "RPBE": 1.2}, {"member": "bare Al(111)", "note": "One k-point couples the damage to its periodic images, so each method's value includes +0.19 eV, by which a shifted 2×2 mesh changes r²SCAN's on the same structures.", "r²SCAN": 3.16, "r²SCAN+rVV10": 3.23, "PBEsol": 2.66, "RPBE": 2.21}, {"member": "bare Cu(100)", "note": "One k-point couples the damage to its periodic images, so each method's value includes +0.08 eV, by which a shifted 2×2 mesh changes r²SCAN's on the same structures.", "r²SCAN": 0.0, "r²SCAN+rVV10": 0.08, "PBEsol": 0.17, "RPBE": -0.69}, {"member": "bare Cu(110)", "note": "The impact reaches the slab's back, so the slab wasn't relaxed. Its own record lists a doubt."}, {"member": "bare Cu(111)", "note": "No bond is left broken or new. Its own record lists a doubt."}, {"member": "bare Mo(110)", "note": "No bond is left broken or new."}, {"member": "bare Ru(0001)", "note": "No bond is left broken or new."}, {"member": "bare W(110)", "note": "No bond is left broken or new."}], "agreement": {"margin": 0.3, "all methods": {"on_each_member's_sign": {"agree": 2, "disagree": 0, "too_close_to_tell": 1}, "on_each_pair's_order": {"agree": 3, "disagree": 0}}, "r²SCAN+rVV10 against r²SCAN": {"on_each_member's_sign": {"agree": 2, "disagree": 0, "too_close_to_tell": 1}, "on_each_pair's_order": {"agree": 3, "disagree": 0}, "mean_difference": 0.0567, "mean_absolute_difference_as_percent_of_the_mean_size": 4.0, "mean_absolute_difference_in_changes_between_members_as_percent_of_their_mean_size": 1.9}, "PBEsol against r²SCAN": {"on_each_member's_sign": {"agree": 2, "disagree": 0, "too_close_to_tell": 1}, "on_each_pair's_order": {"agree": 3, "disagree": 0}, "mean_difference": -0.06, "mean_absolute_difference_as_percent_of_the_mean_size": 19.5, "mean_absolute_difference_in_changes_between_members_as_percent_of_their_mean_size": 21.2}, "RPBE against r²SCAN": {"on_each_member's_sign": {"agree": 2, "disagree": 0, "too_close_to_tell": 1}, "on_each_pair's_order": {"agree": 3, "disagree": 0}, "mean_difference": -0.493, "mean_absolute_difference_as_percent_of_the_mean_size": 42.9, "mean_absolute_difference_in_changes_between_members_as_percent_of_their_mean_size": 35.1}}}]}